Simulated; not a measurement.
{"property": "segregation of a dopant, solute or vacancy to a planar fault", "host": "NiAl", "host_structure": "B2", "fault": "antiphase boundary on (1 1 0), with a shift of 1/2[1 -1 1]", "guest": "Cr on a site of Al", "series": ["Guests on sites of Al at the antiphase boundary on (1 1 0), with a shift of 1/2[1 -1 1] in B2 NiAl"], "definition": "A segregation energy is that of the cell with the guest at a site, less that with it at the reference, 11.2 Å from the fault's middle. A negative one means that the fault binds the guest. As the clean fault relaxed, its two sides moved 0.8 Å sideways from the ideal structure's.", "method": "r²SCAN, with plane waves and PAW, in a fixed periodic cell of 144 sites, in which the faults lie 24 Å apart and the guest 8.1 Å from its images. The learned potential PET-MAD, which knows no charge, relaxed 15 starts, with the guest or its neighbours pushed off each site. r²SCAN relaxed every atom, from each ideal site, keeping each start's symmetry. The plane waves faded out smoothly about a cutoff of 480 eV, with Gaussian smearing of 0.2 eV, and energies are taken to zero width. It was relaxed on 3×3×1 k-points, and its energy is on 9×8×2. The DFT code's search for lower electronic states ran on each final structure, on the coarser mesh, and included magnetic ones. PBEsol and RPBE repeated the main sites as single points on r²SCAN's structures, at 390 and 390 eV. The structures were scaled by 0.999 for PBEsol and 1.018 for RPBE, which brings the pure host to that functional's own volume. There is no spin–orbit coupling, and no vibration or temperature. Neighbours are listed out to 3.03 Å, or to 1.22 times the nearest one's distance if that is more.", "known_errors": "These segregation energies haven't been checked against measurements. Wider or longer cells, or denser k-meshes, moved the energies of ten substitutional solutes in nonmagnetic elemental metals by 0.005 eV (5%) on average, and at most by 0.02. Larger cells weren't tried in compounds. A search with three times the starts and no symmetry changed one of 13 cases drawn at random, none of them an interstitial, by over 0.01 eV. That was Ni in TiN, by 0.06, which can leave its site in several directions. A metal's expansion is an estimate, corrected by the finer mesh's stress and a guessed stiffness, and can differ by 0.05 Å from its relaxed structure's.", "segregation_energy_on_the_site_nearest_the_fault's_middle_eV": {"r2SCAN": -0.096, "PBEsol": -0.094, "RPBE": -0.077}, "agreement": "The methods agree on the sign. They span 0.019, or 21% of their mean size.", "sites": [{"height_ang": -1.08, "segregation_energy_eV": {"r2SCAN": -0.096, "PBEsol": -0.094, "RPBE": -0.077}, "r2SCAN": {"without_the_guest": {"neighbours_ang": "2 Ni at 2.449, 2 Ni at 2.477, 2 Ni at 2.484, 1 Ni at 2.497, 2 Al at 2.736, 2 Al at 2.827, 2 Al at 2.864", "bader_charge_e": 1.84}, "neighbours_ang": "1 Ni at 2.510, 3 Ni at 2.522, 1 Ni at 2.526, 2 Ni at 2.541, 2 Al at 2.651, 2 Al at 2.832, 1 Al at 2.835, 1 Al at 2.864", "move_off_the_site_ang": 0.09, "bader_charge_e": 0.57, "moment_muB": 3.04, "segregation_on_the_coarser_mesh_eV": -0.055}}, {"height_ang": -3.05, "segregation_energy_eV": {"r2SCAN": -0.036, "PBEsol": -0.073, "RPBE": -0.046}, "r2SCAN": {"without_the_guest": {"neighbours_ang": "2 Ni at 2.468, 6 Ni at 2.481, 2 Al at 2.827, 3 Al at 2.863, 1 Al at 2.890", "bader_charge_e": 1.96}, "neighbours_ang": "2 Ni at 2.502, 2 Ni at 2.515, 4 Ni at 2.520, 2 Al at 2.795, 1 Al at 2.834, 2 Al at 2.843, 1 Al at 2.873", "move_off_the_site_ang": 0.01, "bader_charge_e": 0.69, "moment_muB": 2.95, "segregation_on_the_coarser_mesh_eV": -0.006}}, {"height_ang": -5.09, "segregation_energy_eV": {"r2SCAN": -0.003}, "r2SCAN": {"without_the_guest": {"neighbours_ang": "4 Ni at 2.478, 4 Ni at 2.482, 3 Al at 2.859, 2 Al at 2.864, 1 Al at 2.890", "bader_charge_e": 1.93}, "neighbours_ang": "2 Ni at 2.516, 5 Ni at 2.525, 1 Ni at 2.529, 2 Al at 2.821, 2 Al at 2.838, 1 Al at 2.842, 1 Al at 2.872", "move_off_the_site_ang": 0.01, "bader_charge_e": 0.68, "moment_muB": 3.05, "segregation_on_the_coarser_mesh_eV": 0.013}}, {"height_ang": -9.14, "segregation_energy_eV": {"r2SCAN": 0.015}, "r2SCAN": {"without_the_guest": {"neighbours_ang": "8 Ni at 2.479, 5 Al at 2.864, 1 Al at 2.869", "bader_charge_e": 1.94}, "neighbours_ang": "6 Ni at 2.522, 2 Ni at 2.525, 1 Al at 2.830, 2 Al at 2.835, 3 Al at 2.841", "move_off_the_site_ang": 0.0, "bader_charge_e": 0.68, "moment_muB": 3.04, "segregation_on_the_coarser_mesh_eV": 0.033}}, {"height_ang": -11.16, "role": "the reference", "stands_at_eV": 0.0, "r2SCAN": {"without_the_guest": {"neighbours_ang": "8 Ni at 2.481, 6 Al at 2.864", "bader_charge_e": 1.94}, "neighbours_ang": "6 Ni at 2.524, 2 Ni at 2.527, 4 Al at 2.834, 2 Al at 2.841", "move_off_the_site_ang": 0.0, "bader_charge_e": 0.68, "moment_muB": 3.05}}], "relaxation_volume_at_the_reference_from_the_cell's_pressure_r2SCAN_ang3": 1.5, "clean_fault_r2SCAN": {"energy_mJ_per_m2": 550, "expansion_along_the_normal_ang": 0.09, "volume_for_each_site_ang3": 11.79}, "perfect_crystal_r2SCAN": {"space_group": "Pm-3m (221)", "unstrained_cell_to_which_the_indices_refer": {"a_ang": 2.864, "b_ang": 2.864, "c_ang": 2.864, "alpha": 90.0, "beta": 90.0, "gamma": 90.0}, "bulk_modulus_at_fixed_shape_and_sites_GPa": 176}, "structures_r2SCAN": {"about": "The atoms are those nearest the guest, in Å from it, with z along the fault's normal.", "cell_ang": [[0.0, 8.1, 0.0], [-8.592, 0.0, 0.0], [-1.432, -2.842, 24.389]], "at_a_height_of_-1.08_ang": ["Cr 0.000 0.000 0.000", "Ni 0.001 1.341 2.122", "Ni -1.476 -2.043 -0.034", "Ni 1.476 -2.044 -0.034", "Ni 1.439 2.074 -0.027", "Ni -1.441 2.075 -0.027", "Ni -1.431 0.027 -2.099", "Ni 1.432 0.026 -2.099", "Al -1.426 -0.735 2.111", "Al 1.427 -0.737 2.110", "Al 0.000 -1.983 -2.019", "Al 2.832 0.029 -0.085", "Al -2.833 0.030 -0.086", "Al 0.000 2.032 -2.018", "Ni 0.000 -2.742 2.070", "Ni -2.845 1.293 2.074", "Ni 2.845 1.293 2.074", "Al -0.001 -4.018 -0.082", "Al 2.865 -1.998 -2.054", "Al -2.865 -1.998 -2.054", "Al 2.863 2.049 -2.048", "Al -2.864 2.049 -2.048", "Al 0.000 0.047 -4.102", "Ni 0.001 -0.737 4.116", "Al -1.434 3.334 2.125", "Al 1.436 3.335 2.125", "Ni 2.883 -2.762 2.093", "Ni -2.882 -2.762 2.094", "Al -1.435 1.292 4.100", "Al 1.436 1.292 4.101"], "at_the_reference": ["Cr 0.000 0.000 0.000", "Ni 1.459 2.057 0.001", "Ni -1.460 -2.057 0.002", "Ni -1.460 2.058 0.002", "Ni 1.460 -2.059 0.002", "Ni 1.459 -0.003 2.061", "Ni -1.459 0.002 -2.061", "Ni -1.459 -0.003 2.063", "Ni 1.460 0.001 -2.063", "Al 0.000 2.002 2.005", "Al 0.000 -2.002 -2.005", "Al 0.000 -2.005 2.005", "Al 0.000 2.005 -2.006", "Al 2.841 -0.001 0.000", "Al -2.841 0.000 0.000", "Al 0.000 4.050 0.000", "Al 2.868 2.024 2.029", "Al -2.868 2.024 2.029", "Al 0.000 0.003 -4.055", "Al 2.868 -2.024 -2.030", "Al -2.868 -2.024 -2.030", "Al 2.868 -2.027 2.029", "Al -2.868 2.027 -2.030", "Al -2.868 -2.027 2.030", "Al 2.868 2.027 -2.030", "Al 0.000 0.005 4.059"]}, "run_times": ["r²SCAN relaxation of the perfect crystal, in the DFT code (2 atoms): 16 s on 8 vCPUs (AMD EPYC).", "a search of a boundary's structures on the learned potential PET-MAD (24 atoms): 40 s on 16 vCPUs (AMD EPYC).", "r²SCAN relaxation of a fault, with single points of it and of the perfect crystal, in the DFT code (24 atoms): 543 s on 16 vCPUs (AMD EPYC).", "a search of a guest's sites and forms on the learned potential PET-MAD (144 atoms): 37 s on 16 vCPUs (AMD EPYC).", "r²SCAN runs of the wide cell without a guest, in the DFT code, 2 runs (144 atoms): 373 to 497 s each on 16 vCPUs (AMD EPYC, Intel Xeon).", "r²SCAN relaxation and single point of a guest at one site, in the DFT code, 5 runs (144 atoms): 64 to 74 s each on one H200.", "PBEsol search for the perfect crystal's volume, in the DFT code (2 atoms): 5 s on 8 vCPUs (AMD EPYC).", "PBEsol single points on r²SCAN's structures, in the DFT code, 3 runs (144 atoms): 575 to 594 s each on 32 vCPUs (AMD EPYC).", "RPBE search for the perfect crystal's volume, in the DFT code (2 atoms): 7 s on 8 vCPUs (AMD EPYC).", "RPBE single points on r²SCAN's structures, in the DFT code, 3 runs (144 atoms): 441 to 841 s each on 32 vCPUs (AMD EPYC)."]}